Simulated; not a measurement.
{"material": "Pmmm KAuO₂(011) on F-43m InSb(110)", "family": "junctions of semiconductors and insulators", "design": {"substrate": "InSb", "film": "KAuO2", "fit": 1}, "method": "One abrupt interface between two stoichiometric slabs in vacuum, at 0 K, with the film strained to the substrate. Indices are on the axes of each space group's standard setting. Each crystal was relaxed beforehand in r²SCAN+rVV10 in VASP. The learned potential PET-MAD ranked its faces and endings, and with D3 chose the arrangement, and but for magnetic metals and some other magnets set the film's thinning and inner displacements and each slab's far face, which DFT holds as they are. r²SCAN+rVV10 in our DFT code (PAW, 480 eV, dipole correction) relaxed up to 6 Å on each side of the interface, and the same atoms of each slab alone, for up to three pairs of endings. The values are those of the pair with the highest work of separation less the cost of its two cuts, which is the potential's less what the bare slabs gain in DFT. Band edges are those of the unstrained bulk crystals in HSE06, plus any spin–orbit shift from r²SCAN in VASP, lined up by the atoms' potentials in each slab's middle, and followed to the interface along any field there.", "check_against_measurements": {"summary": "The valence offsets were compared with published measurements on 103 pairs, whatever face was measured, and the conduction offsets on 40, many of them derived from measured gaps. They were 0.91 and 0.93 eV off (root mean square). Half of the valence offsets were within 0.38 eV, but 19 missed by over 1 eV, and the worst by 3.9 eV. Sorted afterwards, those with a face that is said to be made neutral by a partly filled plane, or with a warning of a field, did no better than predicting no change, and those with a gap of over 6 eV were about 1.2 eV off. The work and the dipole are unchecked. About a fifth of the library was added after this comparison: most of its magnets, ordered alloys and semimetals, every crystal of over 24 atoms, and those with Pr, Nd or a noble gas.", "properties": {"valence offset": {"bar": "missed, with a mean error in a change of 0.92 eV, against a bar of 0.35 and 1.76 for predicting no change", "least_change_taken_as_resolved": "0.95 eV"}, "conduction offset": {"bar": "missed, with a mean error in a change of 0.70 eV, against a bar of 0.35 and 1.42 for predicting no change", "least_change_taken_as_resolved": "0.95 eV"}}}, "known_limit": "Our DFT code often warns that a k-mesh, which is shifted off Γ, lacks the crystal's symmetry. For 107 bulk crystals with that warning, the HSE06 gaps were within 0.1 eV of VASP's. Its effect on the slabs is untested.", "warnings": ["Nothing tests how far the two crystals would react in time, or whether this interface could be grown. Other faces, endings or oxygen contents can give very different values."], "caution": "Some of these results are doubtful; see the notes after them.", "substrate": {"formula": "InSb", "space_group": "F-43m", "lattice_lengths_A": [6.528, 6.528, 6.528], "face": "(110)", "cells_in_the_ending": 1, "outer_planes_before_relaxing": "InSb, InSb at 2.3 Å", "on_the_relaxed_bare_face": "each element's outermost atom lies at a depth of 0.0 Å for Sb and 0.8 Å for In", "hse06_gap_eV": 0.09, "r2scan_rvv10_gap_without_spin_orbit_coupling_eV": 0.09, "spin_orbit_coupling_included": true, "bare_ionisation_energy_eV": 4.61, "bare_electron_affinity_eV": 4.52}, "film": {"formula": "KAuO2", "space_group": "Pmmm", "lattice_lengths_A": [3.025, 3.519, 5.806], "face": "(011)", "cells_in_the_ending": 1, "outer_planes_before_relaxing": "O, KAu at 0.7 Å, O at 1.4 Å", "on_the_relaxed_bare_face": "each element's outermost atom lies at a depth of 0.0 Å for O, 0.6 Å for Au and 0.6 Å for K", "note": "The lattice lengths are the unstrained crystal's, and the bare levels the strained film's.", "hse06_gap_eV": 2.9, "r2scan_rvv10_gap_without_spin_orbit_coupling_eV": 1.52, "spin_orbit_coupling_included": true, "bare_ionisation_energy_eV": 6.14, "bare_electron_affinity_eV": 3.24}, "fit": "3 cells of KAuO₂(011) on 2 of InSb(110), with [01-1] along [001], in 60.3 Å² and 136 atoms; the film is strained by +1.7% and −3.9% in the plane and +1.7% along its normal", "values": {"valence_offset_eV": -2.45, "conduction_offset_eV": 0.36, "work_of_separation_J_per_m2": 0.54, "shortest_distance_across_A": 2.38, "interface_dipole_eV": -0.93, "alignment": "straddling (type I), with the lower conduction edge in InSb and the higher valence edge in InSb"}, "standard_errors": {"valence_offset_eV": 0.2, "conduction_offset_eV": 0.2, "interface_dipole_eV": 0.2}, "definitions": {"valence_offset_eV": "The film's valence edge less the substrate's.", "conduction_offset_eV": "The film's conduction edge less the substrate's.", "work_of_separation_J_per_m2": "The energy to part the interface into two relaxed slabs, with the film still strained.", "shortest_distance_across_A": "The shortest distance between an atom of the substrate and one of the film.", "interface_dipole_eV": "How far joining raises the film's levels against the substrate's, from where a common vacuum level puts them.", "standard_errors": "Rough allowances for tied endings, a field in a slab, charge in r²SCAN's bands or a semimetal's gap on the k-mesh. They aren't statistical, and leave out the method's own error."}, "search": ["the learned potential PET-MAD, with D3's dispersion, relaxed 32 placings, and has a work of separation of 0.58 J/m² for this one", "InSb ends, before relaxing and in one cell of its face, in InSb, InSb at 2.3 Å", "KAuO₂ ends, before relaxing and in one cell of its face, in O, KAu at 0.7 Å, O at 1.4 Å"], "other_endings": [], "bonding": "shortest distance across 2.38 Å (O–In, the film's atom first); contacts within 1.17 times their covalent radii and 0.7 Å of both atoms' shortest: O–In 3.3 per nm² at 2.38–2.39 Å, Au–Sb 1.7 per nm² at 3.22 Å, K–Sb 5.0 per nm² at 3.38–3.57 Å", "structure": {"cell_A": [[0.0, 6.528, 0.0], [-9.231, 0.0, 0.0], [0.0, 0.0, 60.48]], "symbols": "In Sb In Sb In Sb In Sb In Sb In Sb In Sb In Sb In Sb In Sb In Sb In Sb In Sb In Sb In Sb In Sb In Sb In Sb In Sb In Sb O K Au O O K Au O O K Au O O K Au O O K Au O O K Au O O K Au O O K Au O O K Au O O K Au O O K Au O O K Au O O K Au O O K Au O O K Au O O K Au O O K Au O O K Au O O K Au O O K Au O O K Au O O K Au O O K Au O O K Au O", "substrate_atoms": 40, "positions_from_the_learned_potential_A": [[-2.31, 3.73, 8.12], [-4.62, 5.1, 7.3], [-4.61, 6.47, 9.8], [-2.3, 1.58, 9.9], [-2.31, 3.26, 12.17], [-4.62, 4.9, 12.17], [-4.62, 0.0, 14.48], [-2.31, 1.63, 14.48], [-2.31, 3.26, 16.79], [-4.62, 4.9, 16.79], [-4.62, 0.0, 19.09], [-2.31, 1.63, 19.09], [-2.31, 3.26, 21.4], [-4.62, 4.9, 21.4], [-4.62, 0.0, 23.71], [-2.31, 1.63, 23.71], [-2.33, 3.32, 25.94], [-4.66, 4.89, 26.01], [-4.5, 0.19, 28.18], [-2.32, 1.94, 28.32], [-6.93, 3.73, 8.12], [-9.23, 5.1, 7.3], [-9.22, 6.47, 9.8], [-6.92, 1.58, 9.9], [-6.92, 3.26, 12.17], [0.0, 4.9, 12.17], [0.0, 0.0, 14.48], [-6.92, 1.63, 14.48], [-6.92, 3.26, 16.79], [0.0, 4.9, 16.79], [0.0, 0.0, 19.09], [-6.92, 1.63, 19.09], [-6.92, 3.26, 21.4], [0.0, 4.9, 21.4], [0.0, 0.0, 23.71], [-6.92, 1.63, 23.71], [-6.94, 3.18, 26.1], [-9.22, 4.88, 26.01], [-0.15, 0.19, 28.18], [-6.94, 1.64, 28.44], [-0.82, 2.15, 53.18], [-8.51, 4.18, 52.51], [-8.51, 0.98, 52.63], [-0.82, 6.33, 52.05], [-0.82, 3.87, 50.19], [-8.51, 6.05, 49.55], [-8.51, 2.78, 49.48], [-0.82, 1.68, 48.79], [-0.82, 5.58, 47.2], [-8.52, 1.23, 46.47], [-8.51, 4.5, 46.47], [-0.82, 3.41, 45.74], [-0.82, 0.81, 44.14], [-8.52, 2.99, 43.41], [-8.51, 6.25, 43.41], [-0.82, 5.16, 42.68], [-0.82, 2.56, 41.08], [-8.52, 4.74, 40.35], [-8.51, 1.48, 40.35], [-0.82, 0.39, 39.62], [-0.82, 4.32, 38.02], [-8.52, 6.49, 37.29], [-8.51, 3.23, 37.29], [-0.82, 2.14, 36.56], [-0.81, 6.04, 34.95], [-8.51, 1.7, 34.3], [-8.5, 4.95, 34.22], [-0.81, 3.91, 33.42], [-0.83, 1.23, 31.85], [-8.5, 3.39, 31.14], [-8.47, 0.11, 31.27], [-0.72, 5.73, 30.2], [-3.89, 2.15, 53.18], [-2.35, 4.18, 52.51], [-2.36, 0.98, 52.63], [-3.9, 6.33, 52.05], [-3.9, 3.87, 50.19], [-2.36, 6.05, 49.55], [-2.36, 2.78, 49.48], [-3.9, 1.68, 48.79], [-3.9, 5.58, 47.2], [-2.36, 1.23, 46.47], [-2.36, 4.5, 46.47], [-3.9, 3.41, 45.74], [-3.9, 0.81, 44.14], [-2.36, 2.99, 43.41], [-2.36, 6.25, 43.41], [-3.9, 5.16, 42.68], [-3.9, 2.56, 41.08], [-2.36, 4.74, 40.35], [-2.36, 1.48, 40.35], [-3.9, 0.39, 39.62], [-3.9, 4.32, 38.02], [-2.36, 6.49, 37.29], [-2.36, 3.23, 37.29], [-3.9, 2.14, 36.56], [-3.89, 6.04, 34.95], [-2.35, 1.69, 34.24], [-2.35, 4.97, 34.2], [-3.89, 3.91, 33.42], [-3.85, 1.23, 31.85], [-2.34, 3.53, 31.29], [-2.34, 0.19, 31.02], [-3.95, 5.73, 30.2], [-6.97, 2.15, 53.18], [-5.43, 4.18, 52.51], [-5.43, 0.98, 52.63], [-6.97, 6.33, 52.05], [-6.98, 3.87, 50.19], [-5.44, 6.05, 49.55], [-5.44, 2.78, 49.48], [-6.98, 1.68, 48.79], [-6.98, 5.58, 47.2], [-5.44, 1.23, 46.47], [-5.44, 4.5, 46.47], [-6.98, 3.41, 45.74], [-6.98, 0.81, 44.14], [-5.44, 2.99, 43.41], [-5.44, 6.25, 43.41], [-6.98, 5.16, 42.68], [-6.98, 2.56, 41.08], [-5.44, 4.74, 40.35], [-5.44, 1.48, 40.35], [-6.98, 0.39, 39.62], [-6.98, 4.32, 38.02], [-5.44, 6.49, 37.29], [-5.44, 3.23, 37.29], [-6.98, 2.14, 36.56], [-6.97, 6.0, 35.0], [-5.42, 1.7, 34.31], [-5.43, 4.95, 34.22], [-6.96, 3.85, 33.49], [-6.96, 1.1, 32.15], [-5.4, 3.39, 31.15], [-5.44, 0.11, 31.27], [-6.96, 5.48, 30.68]], "relaxed_positions_A": [[-2.31, 3.73, 8.12], [-4.62, 5.1, 7.3], [-4.61, 6.47, 9.8], [-2.3, 1.58, 9.9], [-2.31, 3.26, 12.17], [-4.62, 4.9, 12.17], [-4.62, 0.0, 14.48], [-2.31, 1.63, 14.48], [-2.31, 3.26, 16.79], [-4.62, 4.9, 16.79], [-4.62, 0.0, 19.09], [-2.31, 1.63, 19.09], [-2.31, 3.26, 21.4], [-4.62, 4.9, 21.4], [-4.62, 0.0, 23.71], [-2.31, 1.63, 23.71], [-2.32, 3.31, 25.94], [-4.65, 4.87, 26.02], [-4.51, 0.19, 28.14], [-2.32, 1.94, 28.34], [-6.93, 3.73, 8.12], [-9.23, 5.1, 7.3], [-9.22, 6.47, 9.8], [-6.92, 1.58, 9.9], [-6.92, 3.26, 12.17], [0.0, 4.9, 12.17], [0.0, 0.0, 14.48], [-6.92, 1.63, 14.48], [-6.92, 3.26, 16.79], [0.0, 4.9, 16.79], [0.0, 0.0, 19.09], [-6.92, 1.63, 19.09], [-6.92, 3.26, 21.4], [0.0, 4.9, 21.4], [0.0, 0.0, 23.71], [-6.92, 1.63, 23.71], [-6.93, 3.17, 26.09], [-9.21, 4.87, 26.02], [-0.14, 0.19, 28.14], [-6.94, 1.67, 28.46], [-0.81, 2.17, 53.2], [-8.5, 4.2, 52.53], [-8.5, 1.0, 52.65], [-0.81, 6.35, 52.07], [-0.81, 3.89, 50.21], [-8.51, 6.07, 49.57], [-8.51, 2.8, 49.5], [-0.82, 1.69, 48.81], [-0.81, 5.6, 47.22], [-8.51, 1.25, 46.49], [-8.51, 4.51, 46.49], [-0.82, 3.43, 45.76], [-0.81, 0.83, 44.16], [-8.51, 3.0, 43.43], [-8.51, 6.27, 43.43], [-0.82, 5.18, 42.7], [-0.81, 2.58, 41.1], [-8.51, 4.76, 40.37], [-8.51, 1.5, 40.37], [-0.82, 0.41, 39.64], [-0.81, 4.34, 38.04], [-8.51, 6.51, 37.31], [-8.51, 3.25, 37.31], [-0.82, 2.16, 36.58], [-0.81, 6.04, 35.0], [-8.51, 1.71, 34.29], [-8.5, 4.96, 34.26], [-0.81, 3.92, 33.47], [-0.82, 1.25, 31.91], [-8.51, 3.42, 31.14], [-8.48, 0.13, 31.29], [-0.73, 5.73, 30.24], [-3.89, 2.17, 53.2], [-2.35, 4.2, 52.53], [-2.35, 1.0, 52.65], [-3.89, 6.35, 52.07], [-3.89, 3.89, 50.21], [-2.35, 6.07, 49.57], [-2.35, 2.8, 49.5], [-3.89, 1.69, 48.81], [-3.89, 5.6, 47.22], [-2.35, 1.25, 46.49], [-2.35, 4.51, 46.49], [-3.89, 3.43, 45.76], [-3.89, 0.83, 44.16], [-2.35, 3.0, 43.43], [-2.35, 6.27, 43.43], [-3.89, 5.18, 42.7], [-3.89, 2.58, 41.1], [-2.35, 4.76, 40.37], [-2.35, 1.5, 40.37], [-3.89, 0.41, 39.64], [-3.89, 4.34, 38.04], [-2.35, 6.51, 37.31], [-2.35, 3.25, 37.31], [-3.89, 2.16, 36.58], [-3.88, 6.04, 35.0], [-2.35, 1.7, 34.23], [-2.35, 4.98, 34.24], [-3.89, 3.92, 33.47], [-3.85, 1.25, 31.91], [-2.34, 3.59, 31.29], [-2.34, 0.22, 31.06], [-3.94, 5.73, 30.24], [-6.96, 2.17, 53.2], [-5.42, 4.2, 52.53], [-5.43, 1.0, 52.65], [-6.97, 6.35, 52.07], [-6.97, 3.89, 50.21], [-5.43, 6.07, 49.57], [-5.43, 2.8, 49.5], [-6.97, 1.69, 48.81], [-6.97, 5.6, 47.22], [-5.43, 1.25, 46.49], [-5.43, 4.51, 46.49], [-6.97, 3.43, 45.76], [-6.97, 0.83, 44.16], [-5.43, 3.0, 43.43], [-5.43, 6.27, 43.43], [-6.97, 5.18, 42.7], [-6.97, 2.58, 41.1], [-5.43, 4.76, 40.37], [-5.43, 1.5, 40.37], [-6.97, 0.41, 39.64], [-6.97, 4.34, 38.04], [-5.43, 6.51, 37.31], [-5.43, 3.25, 37.31], [-6.97, 2.16, 36.58], [-6.96, 6.01, 35.05], [-5.42, 1.71, 34.3], [-5.43, 4.96, 34.26], [-6.96, 3.87, 33.53], [-6.95, 1.11, 32.19], [-5.4, 3.42, 31.15], [-5.43, 0.13, 31.29], [-6.95, 5.5, 30.69]], "largest_force_eV_per_A": 0.015}, "notes_on_the_results": {"warnings": ["r²SCAN inverts InSb's bands, at least with spin–orbit coupling, so its shifts are those of its p and s levels at Γ, which were told apart once beforehand. Its edges are less sure for that.", "In r²SCAN's narrower gaps the two crystals' bands overlap, so charge that passes between them may make the offsets too small."]}, "run_times": ["structure search with the learned potential PET-MAD and D3 (136 atoms): 351 s on 16 vCPUs (AMD EPYC).", "r²SCAN+rVV10 potentials and edges of a bulk crystal in our DFT code, 2 runs (2 to 4 atoms): 5 s each on 16 vCPUs (AMD EPYC).", "HSE06 band edges of a bulk crystal in our DFT code, 2 runs (2 to 4 atoms): 6 to 8 s each on 16 vCPUs (AMD EPYC, Intel Xeon).", "r²SCAN+rVV10 relaxation of a slab in our DFT code, 3 runs (40 to 136 atoms): 60 to 1,462 s each on 16 vCPUs (Intel Xeon).", "r²SCAN+rVV10 single point of a slab in our DFT code, 3 runs (40 to 136 atoms): 30 to 236 s each on 16 vCPUs (Intel Xeon)."]}